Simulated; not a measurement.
{"material": "amorphous Si₅₆Al₄₄ oxide", "family": "silicate, aluminate and oxynitride glasses", "design": {"Al": 44, "Mg": 0, "Sr": 0, "La": 0, "Y": 0, "Sc": 0, "Ta": 0, "Ti": 0, "nitrogen": 0}, "nominal_atomic_percent": {"Si": 20.14, "Al": 15.83, "O": 64.03}, "method": "One small cell of this glass, which a learned potential quenched from the melt. r²SCAN in the DFT code relaxed the atoms without spin, in a cell whose volume the potential had set, and HSE06 was run on the result. A gap lies between a cell's highest filled and lowest empty levels at Γ, so tail and defect states count. The formation energy is from the elements' crystals and O₂ and N₂ molecules, with no correction. The quench is many orders of magnitude faster than any real melt's, and the glass has no hydrogen or pores, so a deposited film may be denser or lighter. This composition may crystallise or unmix when it is really melted.", "check_against_measurements": "None of these values has been checked against measurements.", "atoms_in_the_cell": {"Al": 12, "O": 50, "Si": 16}, "shows_crystalline_order": false, "formation_energy_ev_per_atom": -2.961, "r2scan_gap_ev": 4.66, "hse06_gap_ev": 5.778, "relaxation": {"converged": true, "steps": 6, "energy_change_ev": -0.082, "largest_force_left_ev_per_angstrom": 0.041}, "structure_from_the_learned_potential": {"cubic_cell_side_angstrom": 10.253, "positions_angstrom": {"Al": [[3.685, 9.345, 2.761], [2.28, 3.664, 2.023], [4.735, 2.189, 6.039], [9.714, 8.272, 9.206], [7.175, 3.22, 7.391], [2.802, 2.824, 7.869], [9.009, 7.767, 5.966], [7.973, 2.488, 4.868], [3.354, 5.0, 10.121], [6.062, 8.306, 6.633], [6.435, 8.521, 9.975], [8.091, 9.818, 4.287]], "O": [[3.015, 9.822, 8.271], [8.209, 3.347, 9.161], [3.313, 3.348, 6.161], [9.764, 4.701, 0.385], [6.283, 4.875, 1.629], [10.22, 0.078, 1.279], [0.46, 9.618, 8.813], [0.955, 4.367, 5.94], [7.972, 1.172, 0.574], [7.467, 8.613, 5.546], [3.372, 8.193, 3.955], [10.105, 5.811, 2.693], [9.186, 5.94, 5.327], [4.995, 6.326, 3.29], [6.383, 4.778, 7.675], [6.132, 7.544, 1.16], [5.34, 9.829, 6.928], [8.691, 3.428, 6.359], [5.193, 10.127, 2.595], [1.914, 5.274, 1.107], [8.146, 9.519, 2.568], [5.56, 2.58, 2.735], [0.131, 7.205, 0.232], [1.129, 0.497, 3.672], [7.017, 1.034, 4.128], [5.086, 7.189, 5.802], [4.389, 1.242, 4.647], [7.613, 5.86, 9.63], [1.507, 1.742, 8.133], [7.624, 6.404, 3.192], [5.957, 2.752, 0.141], [6.276, 7.542, 8.338], [9.193, 1.011, 5.019], [6.944, 1.625, 8.218], [2.294, 3.778, 3.715], [9.813, 8.881, 4.814], [2.51, 9.912, 1.695], [5.381, 9.875, 9.551], [2.688, 4.203, 8.811], [4.295, 1.734, 7.761], [3.876, 3.866, 1.206], [6.378, 2.789, 5.843], [1.551, 2.168, 1.629], [9.649, 5.135, 7.968], [8.486, 3.857, 3.812], [3.031, 5.826, 5.093], [1.24, 10.25, 6.297], [9.215, 7.717, 7.637], [4.822, 5.8, 9.635], [8.239, 8.96, 10.178]], "Si": [[8.823, 5.419, 3.642], [0.353, 5.89, 1.111], [6.178, 5.911, 8.783], [5.505, 1.153, 3.499], [5.464, 3.519, 1.453], [1.513, 0.154, 7.931], [0.328, 0.096, 4.996], [6.258, 6.382, 2.266], [4.138, 6.905, 4.558], [4.557, 0.101, 8.226], [8.651, 10.049, 1.157], [9.723, 4.695, 6.422], [8.835, 4.838, 9.352], [2.412, 4.357, 5.181], [1.285, 0.643, 2.026], [7.26, 2.068, 9.717]]}}, "structure_relaxed_by_dft": {"cubic_cell_side_angstrom": 10.253, "positions_angstrom": {"Al": [[3.618, 9.426, 2.855], [2.286, 3.673, 2.032], [4.732, 2.16, 6.045], [9.741, 8.283, 9.204], [7.183, 3.204, 7.394], [2.804, 2.834, 7.891], [9.028, 7.78, 5.966], [7.974, 2.469, 4.868], [3.364, 5.013, 10.114], [6.059, 8.299, 6.62], [6.446, 8.521, 9.955], [8.091, 9.813, 4.287]], "O": [[3.027, 9.805, 8.248], [8.236, 3.319, 9.149], [3.32, 3.35, 6.174], [9.783, 4.684, 0.386], [6.293, 4.876, 1.667], [10.202, 0.107, 1.271], [0.489, 9.625, 8.832], [0.964, 4.377, 5.919], [7.914, 1.166, 0.62], [7.481, 8.606, 5.555], [3.327, 8.229, 4.01], [10.086, 5.793, 2.689], [9.18, 5.93, 5.327], [4.947, 6.39, 3.239], [6.376, 4.753, 7.67], [6.181, 7.542, 1.146], [5.334, 9.823, 6.899], [8.711, 3.406, 6.355], [5.17, 10.101, 2.618], [1.919, 5.294, 1.128], [8.136, 9.502, 2.568], [5.528, 2.566, 2.717], [0.152, 7.2, 0.227], [1.113, 0.54, 3.678], [7.016, 1.037, 4.099], [5.112, 7.178, 5.767], [4.379, 1.232, 4.638], [7.632, 5.832, 9.619], [1.519, 1.742, 8.122], [7.605, 6.407, 3.221], [5.973, 2.8, 0.12], [6.289, 7.531, 8.329], [9.175, 0.988, 5.025], [6.94, 1.617, 8.23], [2.341, 3.758, 3.724], [9.809, 8.88, 4.788], [2.501, 9.966, 1.711], [5.38, 9.859, 9.536], [2.669, 4.22, 8.822], [4.295, 1.727, 7.77], [3.879, 3.874, 1.192], [6.388, 2.746, 5.858], [1.513, 2.209, 1.613], [9.666, 5.115, 7.969], [8.47, 3.848, 3.803], [3.04, 5.835, 5.093], [1.225, 10.227, 6.301], [9.241, 7.727, 7.635], [4.833, 5.801, 9.634], [8.252, 8.977, 10.164]], "Si": [[8.804, 5.409, 3.647], [0.349, 5.883, 1.111], [6.195, 5.896, 8.777], [5.502, 1.144, 3.488], [5.463, 3.53, 1.452], [1.53, 0.148, 7.927], [0.321, 0.084, 4.998], [6.251, 6.393, 2.272], [4.121, 6.929, 4.552], [4.562, 0.085, 8.208], [8.635, 10.05, 1.163], [9.731, 4.679, 6.421], [8.854, 4.805, 9.352], [2.434, 4.355, 5.183], [1.258, 0.682, 2.029], [7.263, 2.071, 9.726]]}}, "run_times": ["a learned potential's quench at 7 K/ps in LAMMPS, 4 melts to a run, 4 runs (403 atoms): 2,840 to 6,034 s each on 4 vCPUs (AMD EPYC).", "a learned potential's quench of 6 small cells in LAMMPS (78 atoms): 339 s on 4 vCPUs (AMD EPYC).", "r²SCAN relaxation, 6 runs (78 to 83 atoms): 28 to 76 s each on 16 vCPUs (Intel Xeon).", "r²SCAN single point, 6 runs (78 to 83 atoms): 7 to 27 s each on 16 vCPUs (Intel Xeon).", "HSE06 single point, 6 runs (78 to 83 atoms): 21 to 41 s each on 16 vCPUs (Intel Xeon)."]}